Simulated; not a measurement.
{"series": "Pairs of F on a site of N with a defect on a site of Ga in wurtzite GaN, at the charge +1", "what_changes": "the partner", "about": "These values are gathered from the members' own records, and the series may have further members that aren't given here. A pair of members is compared in the methods that have both. The methods disagree on it if two put it in opposite orders, each by more than any stated margin, and it's otherwise too close to tell if one is within that margin. Signs are counted likewise. A percentage is null where the mean size is within the margin. Agreement between methods doesn't show that they're right.", "quantities": [{"quantity": "the relaxation volume with the Fermi level tied to the conduction band's edge, in Å³", "methods_and_checks": ["Plane-wave PAW DFT, from supercells' stresses, with each method on its own lattice. Against measurements, and as a share of their mean size, HSE06 missed the volumes of 12 dopants in Si, Ge, GaAs and diamond by 20% on average, the pressure shifts of 16 levels in Si, Ge, GaAs and InP by 19%, and the traceless dipoles of 6 defects in Si and diamond by 26%, with every clear sign right. Most of those levels' shifts are largely the band's own. No other host was checked, and so no oxide or nitride."], "members": [{"member": "Be on a site of Ga", "HSE06": 4.8, "DD-r²SCAN": 4.6, "r²SCAN": 4.5}, {"member": "Ca on a site of Ga", "HSE06": 20.0, "DD-r²SCAN": 19.4, "r²SCAN": 19.5}, {"member": "Cd on a site of Ga", "HSE06": 18.5, "DD-r²SCAN": 17.9, "r²SCAN": 18.1}, {"member": "Fe on a site of Ga", "HSE06": 14.0, "DD-r²SCAN": 13.6, "r²SCAN": 13.3}, {"member": "Ge on a site of Ga", "HSE06": 11.9, "DD-r²SCAN": 11.5, "r²SCAN": 11.8}, {"member": "Li on a site of Ga", "HSE06": 12.2, "DD-r²SCAN": 11.7, "HSEsol": 11.4}, {"member": "Mg on a site of Ga", "HSE06": 13.4, "DD-r²SCAN": 12.9, "r²SCAN": 13.0}, {"member": "Mn on a site of Ga", "HSE06": 14.8, "DD-r²SCAN": 14.4, "r²SCAN": 14.1}, {"member": "Sn on a site of Ga", "HSE06": 17.3, "DD-r²SCAN": 16.9, "r²SCAN": 17.2}, {"member": "Zn on a site of Ga", "HSE06": 12.8, "DD-r²SCAN": 12.2, "r²SCAN": 12.1}, {"member": "a vacancy of Ga", "HSE06": 12.0, "DD-r²SCAN": 11.4, "r²SCAN": 10.5}], "agreement": {"margin": 0.7, "all methods": {"on_each_member's_sign": {"agree": 11, "disagree": 0}, "on_each_pair's_order": {"agree": 48, "disagree": 0, "too_close_to_tell": 7}}, "DD-r²SCAN against HSE06": {"on_each_member's_sign": {"agree": 11, "disagree": 0}, "on_each_pair's_order": {"agree": 48, "disagree": 0, "too_close_to_tell": 7}, "mean_difference": -0.473, "mean_absolute_difference_as_percent_of_the_mean_size": 3.4, "mean_absolute_difference_in_changes_between_members_as_percent_of_their_mean_size": 3.1}, "r²SCAN against HSE06": {"on_each_member's_sign": {"agree": 10, "disagree": 0}, "on_each_pair's_order": {"agree": 41, "disagree": 0, "too_close_to_tell": 4}, "mean_difference": -0.54, "mean_absolute_difference_as_percent_of_the_mean_size": 3.9, "mean_absolute_difference_in_changes_between_members_as_percent_of_their_mean_size": 9.2}}}]}